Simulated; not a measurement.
{"title": "Si (adatom) + Ga (top layer) → Si (top layer) + Ga (adatom), on GaP(110)", "sort": "incorporation of an adatom", "process": "epitaxy on GaP from the vapour, or its doping, pretreatment or contamination", "equation": "Si (adatom) + Ga (top layer) → Si (top layer) + Ga (adatom)", "surface": "GaP(110): unreconstructed, and the face of cleavage rather than the usual one of growth. It is clean.", "series": [{"series": "incorporation of an adatom, as the crystal changes (dopant: Si; its sublattice: cation sites; face: (110); cover: none)", "what_changes": "the crystal", "here": "GaP"}, {"series": "incorporation of an adatom, as the dopant changes (its sublattice: cation sites; crystal: GaP; face: (110); cover: none)", "what_changes": "the dopant", "here": "Si"}], "method": {"slab": "The slab has 5 atomic layers, and was built at the bulk's r²SCAN+rVV10 lattice constants. Its lowest layer is held, as is the underside's ending of H. The top's reconstruction and cover were chosen, and weren't tested against others. For this record DFT relaxed all but the 24 held atoms of the slab's 73 (Ga₃₀SiP₃₀H₁₂), in a periodic cell of 11.53 by 10.87 Å at 90° (1.25 nm²) that is 25 Å high. Any DFT that went into making the slab beforehand, as for its lattice constants, was done in our DFT code, another plane-wave PAW code.", "dft": "Plane-wave PAW DFT in VASP 6.6.1, with a cutoff of 500 eV, a 2×2 mesh of k-points shifted from Γ by 0.5 and 0.5 of a step, Gaussian smearing of 0.02 eV and a dipole correction. The PAW datasets are VASP's Ga_d, H_GW, P_h and Si, whose projectors are applied in real space on slabs. Structures were converged on r²SCAN+rVV10's own forces, to 0.03 eV/Å unless a doubt says otherwise, by our optimiser, in which a learned potential only chooses the next point. Each energy is then a single point from a fresh start, with its total moment held at a whole number. Where a closed shell on a slab had orbitals that polarise easily, or a narrow gap, a start with opposed moments was tried too, and a triplet if that won, if the gap was narrow or, in r²SCAN+rVV10, if one atom had filled and empty levels close together. A molecule with a small gap was tried at other total moments. Other methods began from r²SCAN+rVV10's moments, and on a slab kept an open shell's total. The lowest state is given, and that search can miss a lower one. The values in HSE06-D3(BJ), rev-vdW-DF2 and RPBE are such single points on r²SCAN+rVV10's structures, and not those methods' own minima or saddles. RPBE has no dispersion term, so can put a state that dispersion binds, as it does a large adsorbed molecule, far too high. Short launches in RPBE start each run, seed its spins, and print the charges of r²SCAN+rVV10's orbitals, which they then hold still. Their energies and forces, of which VASP can warn, aren't used.", "search": "Where a state's sites or forms were searched, that was done with the potential PET-MAD (PET-MAD-S 1.6, learned from r²SCAN without spin), with D3(BJ) added. DFT relaxed the lowest few, and its lowest is given, passing over any that were seen to have split or swapped atoms. A lower form may exist."}, "known_errors": ["This sort of energy hasn't been checked against measurements. These checks, and any counts of repeated searches, are from calculations in our DFT code, another code. On our DFT code's structures for 81 cases, VASP's barriers and energies differed from that code's by a mean 0.016 eV in r²SCAN+rVV10 (1.4% of their mean size), by 0.009 eV or less in HSE06-D3(BJ) and RPBE (under 1%), and by 0.031 eV in rev-vdW-DF2 (3%). In the 38 quickest of 64 cases that were repeated whole, r²SCAN+rVV10's values differed by a median 0.013 eV (1%). But three of those searches ended with another path or site, and had values up to fourfold, or 1.5 eV, apart.", "In our DFT code, a finer k-mesh moved barriers and reaction energies by under 0.01 eV on average (under 1%), and by 0.17 eV at most.", "Energies are electronic ones, extrapolated to no smearing, with no zero-point, thermal or entropy terms and no spin–orbit coupling. They hold for this slab and coverage, and the slab's size wasn't varied for this case."], "values": [{"quantity": "incorporation energy", "definition": "The change in energy as an adatom of Si and one Ga atom of the top layer swap roles, which is negative where that is favoured. Each adatom is in the lowest place that was found near the site, other than those in which it enters the lattice, which can be lower. No path between the two was calculated.", "eV": {"r²SCAN+rVV10": -0.97, "HSE06-D3(BJ)": -1.01, "rev-vdW-DF2": -1.07, "RPBE": -1.12}, "agreement": "The slab's 3 methods with dispersion agree on the sign, and span 0.10 eV, or 10% of r²SCAN+rVV10's value. RPBE, without dispersion, has the same sign as r²SCAN+rVV10."}], "notes": ["HSE06-D3(BJ)'s exact exchange is on VASP's coarser grid (PRECFOCK = Fast). "], "states": {"about": "All of these are r²SCAN+rVV10's, unless a key names another method. An atom's number is its place in the cell, and a bonded neighbour is any atom within about 1.3 times the sum of the covalent radii, which at a saddle can be a mere contact. A slab's gap and edges are those of the whole thin slab at its k-points, surface states and underside included, so they aren't the material's own. Those points omit Γ, so they can overstate even the slab's gap, and serve only to compare states. The dipole is the whole cell's, and is positive where its positive end is on top. Bader's charges are from VASP's smooth valence density, in basins that critic2 found, and in tests lay up to 0.23 e from those of our DFT code (about 6% of Si's, and 10% of H's). ", "each": [{"state": "Si as an adatom", "formula": "Ga₃₀SiP₃₀H₁₂", "forms_relaxed_by_dft": 4, "bonded_neighbours_Å": {"Si73": "P2 2.29, Ga5 2.47, Ga4 2.47", "Ga5": "P3 2.32, P17 2.34, P2 2.42, Si73 2.47"}, "bader_charges_e": {"Si73": 0.35, "Ga5": 0.69}, "gap_eV": {"r²SCAN+rVV10": 1.23, "HSE06-D3(BJ)": 1.7}, "band_edges_from_the_vacuum_eV": {"r²SCAN+rVV10": {"highest_filled": -5.47, "lowest_empty": -4.24}, "HSE06-D3(BJ)": {"highest_filled": -5.65, "lowest_empty": -3.95}}, "dipole_e_Å": -0.16, "positions_Å": "P2 3.83 1.14 14.95; P3 7.67 1.16 15.22; Ga4 1.84 2.51 14.81; Ga5 5.83 2.51 14.80; P17 5.77 4.02 13.01; Si73 3.84 3.12 16.13"}, {"state": "Si in the top layer, and the Ga atom that it displaced as an adatom nearby", "formula": "Ga₃₀SiP₃₀H₁₂", "forms_relaxed_by_dft": 7, "bonded_neighbours_Å": {"Ga73": "Si5 2.58, Ga4 2.64, P8 2.67", "Si5": "P2 2.25, P17 2.29, P3 2.31, Ga73 2.58"}, "bader_charges_e": {"Ga73": 0.38, "Si5": 1.17}, "gap_eV": {"r²SCAN+rVV10": 1.68, "HSE06-D3(BJ)": 2.06}, "band_edges_from_the_vacuum_eV": {"r²SCAN+rVV10": {"highest_filled": -5.37, "lowest_empty": -3.68}, "HSE06-D3(BJ)": {"highest_filled": -5.49, "lowest_empty": -3.43}}, "dipole_e_Å": -0.12, "positions_Å": "P2 3.95 1.17 15.01; P3 7.53 1.34 15.18; Ga4 1.98 2.50 14.88; Si5 5.65 2.64 14.88; P8 3.87 6.55 15.04; P17 5.76 3.95 13.01; Ga73 3.80 4.05 15.99"}]}, "run_times": ["relaxations with the learned potential PET-MAD and D3(BJ), 2 runs (73 atoms): 66 to 151 s each on 8 vCPUs (AMD EPYC).", "r²SCAN+rVV10 relaxation in VASP, with the learned potential PET-MAD choosing the steps, 11 runs (73 atoms): 685 to 3,997 s each on 32 vCPUs (AMD EPYC, Intel Xeon).", "r²SCAN+rVV10 single point in VASP, after a rough start in RPBE, 11 runs (73 atoms): 404 to 1,493 s each on 32 vCPUs (AMD EPYC, Intel Xeon).", "rev-vdW-DF2 single point in VASP, after a rough start in RPBE, 2 runs (73 atoms): 281 to 898 s each on 32 vCPUs (AMD EPYC).", "RPBE single point in VASP, after a rough start in RPBE, 2 runs (73 atoms): 231 to 433 s each on 32 vCPUs (AMD EPYC).", "HSE06-D3(BJ) single point in VASP, after a rough start in RPBE, 2 runs (73 atoms): 1,687 to 2,084 s each on 32 vCPUs (AMD EPYC)."]}